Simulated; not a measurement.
{"title": "Ordered monolayers of R–PO(OH)₂ (R = dodecyl) on bare β-Ga₂O₃(010), rebuilt into ridges", "method": "Plane-wave PAW DFT in VASP 6.6.1, at 0 K with no vibrations. rev-vdW-DF2 relaxed the structures, and r²SCAN+rVV10, optB88-vdW and BEEF-vdW are single points on those. The three vdW-DFs use VASP's recommended PAW datasets at 500 eV, and r²SCAN+rVV10 harder ones at 600 eV. The single points have real-space projectors, a dipole correction and on a metal a finer mesh of k-points than the relaxations. Smearing is Gaussian, of 0.15 eV on a metal and otherwise 0.03, and energies are extrapolated to none. At each density, rigid molecules with extended chains were packed from random starts, the learned potential PET-MAD-S with D3 relaxed and varied the best of those, and DFT relaxed the lowest few. The free molecule is the lowest of up to four conformers, with its chain extended. A second search on the potential began from the lowest arrangements of the heads and their protons that it had found with ethyl tails.", "known_errors": "This kind of calculation missed our marks against measured monolayers, each of which was compared at its measured density, or else at the one with the lowest energy per molecule. For 33 layers the change of work function was off by 0.5 to 0.6 eV (69 to 87%, by the functional), mostly too negative, which is about as poor as guessing one value. Only 8 of those were measured from a clean face, and there rev-vdW-DF2 was off by 0.4 eV (56%). The tilts of 22 were off by 23° (109%), mostly too large. The thicknesses of 13 were off by 18%, and the densities of 18 by 19%, both mostly too small. The energies are unchecked. A second, harder search of 55 random layers found a packing over 0.1 eV lower for 3 of them, by up to 0.3 eV (16%). It moved their changes of work function, which depend strongly on the packing, by about 0.14 eV (12%) on average, and by up to 1.6 eV. Finer k-points moved 16 layers' energies by at most 0.02 eV (0.3% on average). The layer is a perfect crystal with at most three molecules in its cell, on a perfect face. So small a cell can space the heads unevenly, which overstates a layer's crowding. A real layer has disordered chains, domains and pinholes, and may rebuild the face, as thiolates do on Cu, Ag and Au by binding adatoms. The search started from the stated form of the head, with acidic protons free to move, so another form may be lower. No barrier to forming the layer, or to its falling apart, was calculated. The energies leave out the entropy that a gas loses on binding, and any solvent, so they don't by themselves say which density forms. ", "face": {"name": "bare β-Ga₂O₃(010), rebuilt into ridges", "made": "The slab was cut from the bulk crystal, with 6 planes, of which the lowest 2 are held. Its back is bare and relaxed. A wide search with a learned potential then found this form, in which a quarter of the top plane's Ga, each with two O, have moved on top of the rest, in rows, so that no Ga on that side has only three O. In rev-vdW-DF2, in our DFT code and a larger cell, it's 0.9 eV per nm² lower than the relaxed cut. It keeps the lattice constants of r²SCAN+rVV10, and was relaxed again in each layer's own cell.", "caveat": "A layer may bind the face as it was cut so much more strongly as to undo this form, which the search didn't try."}, "molecule": {"formula": "C₁₂H₂₇O₃P", "smiles": "OP(=O)(O)CCCCCCCCCCCC", "R": "dodecyl"}, "equation": "R–PO(OH)₂ → RPO₃H* + H*", "notation": "* marks what is on the face, and a negative energy is downhill from the clean face and the gas. The H* is on one of the face's anions. A tilt is from the face's normal, and the thickness runs from the clean face's highest atom to each molecule's highest, both other than H, and is averaged over the cell's molecules. The change of work function is that of the vacuum level over the face, against that under the slab. It leaves out band bending.", "layers": [{"molecules_per_nm²": 4.37, "area_per_molecule_Å²": 22.9, "molecules_in_the_cell": 3, "k_points": "2×3", "energy_of_the_equation_per_molecule_eV": {"rev-vdW-DF2": -3.76, "r²SCAN+rVV10": -4.17, "optB88-vdW": -4.33, "BEEF-vdW": -3.04}, "energy_per_area_in_rev-vdW-DF2_eV_per_nm²": -16.4, "change_of_work_function_eV": {"rev-vdW-DF2": -2.44, "r²SCAN+rVV10": -2.45, "optB88-vdW": -2.43, "BEEF-vdW": -2.38}, "tilt_of_each_tail_degrees": [36, 34, 36], "thickness_Å": 13.7, "gauche_bonds_within_the_cell's_tails": 0, "each_molecule's_bonds_to_the_face_Å": ["O–Ga 1.85, O–Ga 2.00, O–Ga 2.00", "O–Ga 1.83, O–Ga 1.88, O–Ga 2.02", "O–Ga 1.90, O–Ga 1.95, O–Ga 1.99"], "packings_relaxed_with_the_potential": 480, "DFT's_other_packings_above_it_eV_per_molecule": [0.02, 0.08, 0.19, 0.2], "notes_on_the_results": {"doubts": ["Protons moved as it relaxed. In each cell the molecules have given 6 to the face, where by the equation they give 3. The values are of the relaxed structure.", "Protons have made water of 1 of the face's own O in each cell, which stays in the layer.", "One of the face's O has moved by 3.1 Å under the layer, and the values include that change of the face."]}}, {"molecules_per_nm²": 2.91, "area_per_molecule_Å²": 34.4, "molecules_in_the_cell": 2, "k_points": "2×3", "energy_of_the_equation_per_molecule_eV": {"rev-vdW-DF2": -4.31, "r²SCAN+rVV10": -4.8, "optB88-vdW": -4.89, "BEEF-vdW": -3.68}, "energy_per_area_in_rev-vdW-DF2_eV_per_nm²": -12.5, "change_of_work_function_eV": {"rev-vdW-DF2": -1.75, "r²SCAN+rVV10": -1.77, "optB88-vdW": -1.75, "BEEF-vdW": -1.7}, "tilt_of_each_tail_degrees": [60, 56], "thickness_Å": 9.2, "gauche_bonds_within_the_cell's_tails": 0, "each_molecule's_bonds_to_the_face_Å": ["O–Ga 1.90, O–Ga 1.97, O–Ga 1.98", "O–Ga 1.98, O–Ga 2.00, O–Ga 2.03"], "packings_relaxed_with_the_potential": 480, "DFT's_other_packings_above_it_eV_per_molecule": [0.01, 0.15], "notes_on_the_results": {"doubts": ["Protons moved as it relaxed. In each cell the molecules have given 4 to the face, where by the equation they give 2. The values are of the relaxed structure."]}}, {"molecules_per_nm²": 1.46, "area_per_molecule_Å²": 68.7, "molecules_in_the_cell": 1, "k_points": "2×3", "energy_of_the_equation_per_molecule_eV": {"rev-vdW-DF2": -4.75, "r²SCAN+rVV10": -5.45, "optB88-vdW": -5.3, "BEEF-vdW": -3.95}, "energy_per_area_in_rev-vdW-DF2_eV_per_nm²": -6.9, "change_of_work_function_eV": {"rev-vdW-DF2": -2.06, "r²SCAN+rVV10": -2.1, "optB88-vdW": -2.06, "BEEF-vdW": -2.03}, "tilt_of_each_tail_degrees": [77], "thickness_Å": 4.6, "gauche_bonds_within_the_cell's_tails": 0, "each_molecule's_bonds_to_the_face_Å": ["O–Ga 1.96, O–Ga 2.02, O–Ga 2.03, O–Ga 2.13"], "packings_relaxed_with_the_potential": 240, "DFT's_other_packings_above_it_eV_per_molecule": [0.22], "notes_on_the_results": {"doubts": ["Protons moved as it relaxed. In each cell the molecules have given 2 to the face, where by the equation they give 1. The values are of the relaxed structure.", "One of the face's Ga has moved by 1.3 Å under the layer, and the values include that change of the face."]}}], "between_the_densities": {"molecules_per_nm²_with_the_lowest_energy_per_molecule": {"rev-vdW-DF2": 1.46, "r²SCAN+rVV10": 1.46, "optB88-vdW": 1.46, "BEEF-vdW": 1.46}, "one_density_is_within_0.05_eV_of_the_lowest_in_every_method": true, "energy_of_each_added_molecule_eV": {"from 1.46 to 2.91 per nm²": {"rev-vdW-DF2": -3.9, "r²SCAN+rVV10": -4.2, "optB88-vdW": -4.5, "BEEF-vdW": -3.4}, "from 2.91 to 4.37 per nm²": {"rev-vdW-DF2": -2.7, "r²SCAN+rVV10": -2.9, "optB88-vdW": -3.2, "BEEF-vdW": -1.7}}, "note": "An added molecule's energy is a small difference between two layers, which magnifies their errors several times."}, "structure_of_one_layer": {"molecules_per_nm²": 4.37, "cell_Å": [[2.884, 11.854, 0.0], [-5.797, 0.0, 0.0], [0.0, 0.0, 48.0]], "atoms_Å": ["Ga -2.88 7.38 1.37 held", "Ga -0.05 4.48 1.37 held", "Ga 1.46 10.06 1.40 held", "Ga -4.38 1.80 1.40 held", "O -1.26 7.88 1.00 held", "O -1.66 3.98 1.00 held", "O 1.37 8.22 1.04 held", "O -4.30 3.64 1.04 held", "O -4.34 0.07 1.01 held", "O 1.42 11.79 1.01 held", "Ga -1.46 0.98 2.49 held", "Ga -1.47 10.88 2.49 held", "Ga -2.79 4.06 2.47 held", "Ga -0.13 7.80 2.47 held", "O 0.07 2.01 2.72 held", "O -2.99 9.85 2.72 held", "O -2.98 2.07 2.68 held", "O 0.05 9.79 2.68 held", "O 0.10 5.85 2.57 held", "O -3.03 6.01 2.57 held", "Ga -2.93 6.94 4.22", "Ga 0.00 4.92 4.20", "Ga 1.56 9.95 4.30", "Ga -4.45 1.89 4.25", "O -1.29 7.77 4.12", "O -1.63 4.09 4.10", "O 1.31 7.97 4.18", "O -4.23 3.89 4.14", "O -1.43 11.82 4.15", "O -1.48 0.02 4.13", "Ga -1.45 1.07 5.65", "Ga -1.44 10.83 5.73", "Ga -2.82 4.05 5.62", "Ga -0.14 7.83 5.68", "O 0.14 1.98 5.74", "O -3.02 2.09 5.67", "O 0.12 9.76 5.72", "O 0.08 5.91 5.74", "O -2.97 5.97 5.78", "Ga -2.89 6.93 7.39", "Ga 0.01 4.86 7.26", "Ga 1.60 9.98 7.40", "Ga -4.46 1.84 7.28", "O -1.28 7.81 7.26", "O -1.59 3.98 7.17", "O -1.24 11.84 7.26", "Ga -2.75 3.88 8.63", "Ga -3.04 0.88 10.18", "Ga -2.08 6.09 10.58", "Ga -0.13 7.97 8.84", "O -4.22 3.85 7.24", "O 0.06 5.90 8.82", "O -3.01 5.77 8.89", "O 1.39 8.01 7.44", "O -3.04 9.92 5.84", "O -1.60 0.07 7.22", "O -3.19 2.07 8.79", "O -0.14 2.06 8.60", "O 0.08 9.88 8.68", "O -1.68 7.88 10.06", "O -0.16 2.59 11.16", "P -1.54 3.02 11.59", "O -2.10 4.09 10.51", "O -2.63 1.90 11.68", "C -1.61 3.77 13.23", "C -2.99 3.72 13.89", "C -3.04 4.59 15.15", "C -4.37 4.50 15.89", "C -4.42 5.35 17.16", "C -5.73 5.21 17.94", "C -5.76 6.04 19.22", "C -7.05 5.86 20.03", "C -7.07 6.67 21.32", "C -8.34 6.47 22.14", "C -8.36 7.27 23.45", "C -9.64 7.04 24.26", "H -0.03 2.21 9.61", "H -0.86 3.23 13.83", "H -1.24 4.80 13.14", "H -3.25 2.68 14.14", "H -3.76 4.07 13.17", "H -2.83 5.64 14.88", "H -2.22 4.28 15.84", "H -4.58 3.44 16.15", "H -5.19 4.81 15.21", "H -4.25 6.42 16.90", "H -3.57 5.06 17.81", "H -5.89 4.14 18.19", "H -6.57 5.51 17.29", "H -5.62 7.11 18.97", "H -4.89 5.76 19.86", "H -7.19 4.79 20.26", "H -7.91 6.15 19.40", "H -6.95 7.75 21.08", "H -6.19 6.40 21.94", "H -8.47 5.39 22.37", "H -9.22 6.76 21.53", "H -7.48 7.00 24.05", "H -8.25 8.35 23.22", "H -9.63 7.62 25.20", "H -9.75 5.98 24.53", "H -10.53 7.34 23.69", "O -2.99 10.03 9.02", "P -3.05 11.02 10.21", "O -1.68 11.74 10.37", "O -4.24 11.98 10.02", "C -3.32 10.27 11.82", "C -3.19 11.32 12.96", "C -4.37 11.25 13.93", "C -4.29 12.22 15.11", "C -5.54 12.14 15.99", "C -5.50 13.04 17.22", "C -6.77 12.93 18.07", "C -6.77 13.79 19.33", "C -8.05 13.65 20.16", "C -8.05 14.49 21.44", "C -9.34 14.34 22.25", "C -9.33 15.17 23.54", "H -0.82 1.34 8.46", "H -4.34 9.85 11.77", "H -2.63 9.42 11.95", "H -3.13 12.34 12.54", "H -2.24 11.15 13.49", "H -4.46 10.22 14.33", "H -5.30 11.45 13.36", "H -4.16 13.25 14.74", "H -3.39 11.99 15.71", "H -5.68 11.09 16.33", "H -6.43 12.39 15.38", "H -5.36 14.10 16.91", "H -4.62 12.79 17.85", "H -6.92 11.86 18.36", "H -7.65 13.19 17.45", "H -6.63 14.85 19.05", "H -5.89 13.52 19.96", "H -8.19 12.58 20.43", "H -8.92 13.92 19.54", "H -7.91 15.56 21.17", "H -7.18 14.21 22.06", "H -10.20 14.63 21.63", "H -9.49 13.27 22.50", "H -10.27 15.06 24.10", "H -9.18 16.24 23.32", "H -8.51 14.85 24.21", "O -4.82 7.91 10.49", "P -4.93 6.90 11.65", "O -6.18 5.99 11.53", "O -3.59 6.11 11.75", "C -5.07 7.60 13.31", "C -6.42 8.19 13.74", "C -6.53 8.23 15.26", "C -7.82 8.84 15.80", "C -7.89 8.82 17.32", "C -9.14 9.48 17.90", "C -9.20 9.45 19.42", "C -10.43 10.14 20.00", "C -10.49 10.10 21.53", "C -11.71 10.80 22.12", "C -11.76 10.76 23.64", "C -12.99 11.45 24.22", "H -0.73 10.36 8.38", "H -4.85 6.72 13.95", "H -4.24 8.30 13.48", "H -7.24 7.58 13.33", "H -6.54 9.21 13.32", "H -5.66 8.78 15.68", "H -6.43 7.19 15.65", "H -8.69 8.29 15.38", "H -7.91 9.89 15.44", "H -6.99 9.33 17.73", "H -7.83 7.77 17.68", "H -10.04 8.97 17.49", "H -9.20 10.53 17.55", "H -8.29 9.94 19.83", "H -9.16 8.40 19.77", "H -11.35 9.66 19.59", "H -10.46 11.19 19.66", "H -9.57 10.57 21.93", "H -10.47 9.04 21.87", "H -12.63 10.33 21.71", "H -11.73 11.85 21.78", "H -11.74 9.70 23.98", "H -10.85 11.23 24.05", "H -13.01 11.41 25.32", "H -13.92 10.98 23.85", "H -13.02 12.51 23.92", "H -2.42 8.47 9.74", "H 0.99 5.78 9.16", "H 0.23 11.93 7.36"]}, "run_times": ["rev-vdW-DF2 relaxation of a molecule in VASP, with the learned potential PET-MAD-S choosing the steps, 4 runs (43 atoms): 391 to 605 s each on 32 vCPUs (AMD EPYC, Intel Xeon).", "single points of a molecule in VASP, in rev-vdW-DF2, optB88-vdW, BEEF-vdW (43 atoms): 412 s on 32 vCPUs (AMD EPYC).", "single points of a molecule in VASP, in r²SCAN+rVV10 (43 atoms): 683 s on 32 vCPUs (AMD EPYC).", "search over packings with the learned potential PET-MAD-S and D3, 69 runs (86 to 189 atoms): 640 to 4,575 s each on 32 vCPUs (AMD EPYC, Intel Xeon).", "rev-vdW-DF2 relaxation in VASP, with the learned potential PET-MAD-S choosing the steps, 14 runs (60 to 189 atoms): 608 to 6,221 s each on 32 vCPUs (AMD EPYC, Intel Xeon).", "single points in VASP, in rev-vdW-DF2, optB88-vdW, BEEF-vdW, 4 runs (60 to 189 atoms): 947 to 1,858 s each on 32 vCPUs (AMD EPYC, Intel Xeon).", "single points in VASP, in r²SCAN+rVV10, 4 runs (60 to 189 atoms): 2,200 to 9,771 s each on 32 vCPUs (AMD EPYC, Intel Xeon).", "single points in VASP, in rev-vdW-DF2, with spin, 3 runs (103 to 189 atoms): 783 to 1,923 s each on 32 vCPUs (AMD EPYC, Intel Xeon).", "search over packings with the learned potential PET-MAD-S and D3, 35 runs (73 to 103 atoms): 227 to 714 s each on 16 vCPUs (AMD EPYC, Intel Xeon)."]}